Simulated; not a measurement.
{"formula": "Cu3WTe4", "space_group": "P-43m", "property": "Bader charges", "method": {"name": "r²SCAN+rVV10, with Bader's analysis of the density", "program": "our DFT code", "known_error": "In our tests on over 100 crystals, our DFT code's and VASP's mean charges of an element differed by 0.01 e in the median, and by about 0.3 e at most, in perchlorates, where our DFT code's match a calculation with all the electrons."}, "notes": ["A Bader charge is not an oxidation state: in a salt it's usually smaller, and in an alloy it also counts how the atoms share the space.", "Our own script averages the atoms' charges, and gives any maximum of the density on a bond between two like atoms of a non-metal or metalloid to those atoms.", "Electrons between the atoms, as in an electride, count as an atom's unless the density has a maximum there.", "The values leave out spin–orbit coupling.", "The remaining notes are on the crystal's structure and ground state.", "The magnetic orders were compared without spin–orbit coupling, which is strong on W, and can change which is lowest.", "r²SCAN+rVV10 can give a metal moments that are too large, or that the real one lacks, and can choose the wrong order."], "values": {"mean_charges_e": {"Cu": 0.16, "W": 0.78, "Te": -0.31}, "mean_basin_volumes_Å3": {"Cu": 15.1, "W": 18.4, "Te": 33.5}}, "structure": {"cell": {"a": 5.826}, "sites": [["Cu", "3c", 0, 0.5, 0.5], ["W", "1b", 0.5, 0.5, 0.5], ["Te", "4e", 0.2391, 0.2391, 0.2391]], "relaxed_in": "r²SCAN+rVV10", "starting_structure": "a guess, made by putting other elements into another crystal's structure, and relaxing or resizing it with learned potentials"}, "ground_state": {"method": "r²SCAN+rVV10", "program": "our DFT code", "energy_above_hull_meV_per_atom": 77, "magnetic_order": "ferromagnetic"}, "run_times": {"this_property": ["Our DFT code, r²SCAN+rVV10 single point with Bader charges (8 atoms, 432 k-points, spin-polarised): 77 s on 4 vCPUs (AMD EPYC)."]}}